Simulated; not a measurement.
{"formula": "Pt2SnBi", "space_group": "Pmmn", "property": "plasma frequency and Fermi velocity", "method": {"name": "r²SCAN", "program": "The DFT code and BoltzTraP2 26.3.1", "known_error": "In our tests on 28 metals, its plasma frequencies missed the measured ones by 13% in the median and were mostly too high, most of all in the magnets Fe and FeSn, at 1.7 and 2.6 times the measured."}, "notes": ["BoltzTraP2 interpolated the bands from 1350 irreducible k-points. The sums over the Fermi surface are at 300 K, without spin–orbit coupling. The plasma frequency is Drude's, unscreened. All electrons are taken to have one mean free path λ, which isn't calculated. Correlations that make electrons heavier are left out."], "caution": "The crystal's structure or ground state is in some doubt; see the notes after the results.", "structure": {"origin_choice": 2, "cell": {"a": 4.193, "b": 5.534, "c": 7.469}, "sites": [["Pt", "4e", 0.25, 0.5026, 0.2324], ["Sn", "2a", 0.25, 0.25, 0.9209], ["Bi", "2b", 0.25, 0.75, 0.5823]], "relaxed_in": "r²SCAN", "starting_structure": "a guess, made by putting other elements into another crystal's structure, and relaxing or resizing it with learned potentials"}, "values": {"plasma_frequency_eV": 5.29, "rms_fermi_velocity_1e5_m_per_s": 7.29, "resistivity_times_mean_free_path_1e-16_ohm_m2": 14.0, "lowest_plasma_frequency_eV": 4.81, "highest_plasma_frequency_eV": 5.59, "resistivity_times_mean_free_path_along_best_axis_1e-16_ohm_m2": 12.3, "resistivity_times_mean_free_path_along_worst_axis_1e-16_ohm_m2": 16.2}, "ground_state": {"method": "r²SCAN", "program": "dft", "energy_above_hull_meV_per_atom": 3, "magnetic_order": "none"}, "notes_on_the_results": {"notes": ["The plasma frequency is 5.59 eV along a, 5.43 along c and 4.81 along b, with a root mean square of 5.29. On their own k-mesh, these sums have 0.44 states per eV and atom at the Fermi level.", "The resistivity times λ is 12.3 × 10⁻¹⁶ Ω m² along a, 13.9 along c and 16.2 along b, with a harmonic mean of 14.0.", "The remaining notes are on the crystal's structure and ground state.", "Learned potentials relaxed some other structures of this formula and put them higher, and DFT didn't calculate them, so one may still be lower."]}, "run_times": {"this_property": ["r²SCAN single point with band energies (8 atoms, 280 k-points, bands at 84 k-points): 20 s on 4 vCPUs (AMD EPYC).", "r²SCAN single point with band energies, 6 runs (8 atoms, 280 k-points): from 10 s (bands at 210 k-points) to 24 s (bands at 1,350 k-points) on 16 vCPUs (AMD EPYC), summing to 90 s.", "BoltzTraP2, band interpolation and Boltzmann transport, 4 runs (8 atoms, 6 bands): from 9 s (510 irreducible k-points) to 19 s (1,350 irreducible k-points) on 4 vCPUs (AMD EPYC), summing to 48 s.", "Together these used 29 vCPU-minutes."]}}